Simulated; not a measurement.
{"material": "amorphous La₅₅Si₃₆Y₉ oxynitride with 20% N", "family": "silicate, aluminate and oxynitride glasses", "design": {"Al": 0, "Mg": 0, "Sr": 0, "La": 55, "Y": 9, "Sc": 0, "Ta": 0, "Ti": 0, "nitrogen": 20}, "nominal_atomic_percent": {"La": 21.76, "Si": 14.24, "Y": 3.56, "O": 48.34, "N": 12.09}, "method": "One small cell of this glass, which a learned potential quenched from the melt. r²SCAN in the DFT code relaxed the atoms without spin, in a cell whose volume the potential had set, and HSE06 was run on the result. A gap lies between a cell's highest filled and lowest empty levels at Γ, so tail and defect states count. The formation energy is from the elements' crystals and O₂ and N₂ molecules, with no correction. The quench is many orders of magnitude faster than any real melt's, and the glass has no hydrogen or pores, so a deposited film may be denser or lighter. This composition may crystallise, unmix or lose nitrogen when it is really melted.", "check_against_measurements": "None of these values has been checked against measurements.", "atoms_in_the_cell": {"La": 18, "N": 10, "O": 39, "Si": 12, "Y": 2}, "shows_crystalline_order": false, "formation_energy_ev_per_atom": -3.016, "r2scan_gap_ev": 3.446, "hse06_gap_ev": 4.369, "relaxation": {"converged": true, "steps": 7, "energy_change_ev": -0.128, "largest_force_left_ev_per_angstrom": 0.032}, "structure_from_the_learned_potential": {"cubic_cell_side_angstrom": 10.695, "positions_angstrom": {"La": [[0.081, 10.034, 0.363], [10.476, 3.754, 9.63], [3.681, 1.857, 10.226], [2.053, 9.895, 7.05], [5.828, 9.297, 8.127], [7.286, 8.438, 1.508], [5.857, 4.406, 7.957], [7.684, 1.321, 10.48], [7.176, 6.223, 4.681], [9.046, 7.447, 8.542], [6.623, 4.253, 1.305], [9.788, 10.039, 4.157], [10.657, 2.977, 2.388], [7.151, 2.36, 4.695], [3.78, 3.849, 4.067], [2.926, 5.139, 0.587], [2.382, 7.612, 3.601], [0.349, 2.52, 5.752]], "N": [[5.065, 8.059, 4.598], [9.302, 6.299, 6.158], [1.898, 7.727, 0.673], [6.067, 0.004, 5.661], [4.619, 2.542, 6.342], [9.783, 7.673, 0.594], [3.536, 8.037, 7.103], [0.701, 6.128, 9.255], [7.507, 4.14, 6.151], [10.368, 7.219, 3.528]], "O": [[6.264, 7.325, 6.888], [6.854, 1.867, 2.217], [0.44, 0.42, 2.332], [8.144, 9.978, 8.345], [6.173, 4.303, 3.614], [3.459, 3.707, 8.556], [10.663, 9.369, 8.531], [2.914, 5.555, 2.854], [1.767, 2.476, 3.801], [5.931, 10.118, 2.929], [4.536, 6.065, 9.35], [4.319, 1.502, 2.906], [2.01, 1.746, 7.496], [9.356, 1.757, 4.168], [4.361, 0.33, 7.845], [2.484, 10.307, 10.417], [3.229, 9.436, 2.118], [1.275, 6.558, 5.58], [1.544, 3.118, 0.307], [4.401, 3.576, 1.053], [10.447, 4.58, 4.333], [8.308, 5.242, 8.503], [3.371, 0.315, 5.416], [8.956, 3.159, 0.611], [2.309, 3.996, 6.241], [10.066, 3.838, 7.31], [10.064, 0.269, 6.555], [4.417, 5.712, 6.004], [8.207, 6.183, 2.244], [1.271, 9.621, 4.684], [0.187, 5.569, 1.268], [4.427, 8.512, 10.492], [6.738, 7.718, 9.811], [6.236, 2.962, 9.718], [5.538, 6.462, 1.07], [7.62, 8.816, 4.174], [5.416, 0.475, 0.566], [8.517, 10.226, 1.054], [9.85, 1.096, 9.214]], "Si": [[4.668, 0.819, 6.262], [3.021, 8.997, 0.553], [5.286, 7.1, 10.308], [9.786, 6.635, 2.05], [5.576, 0.844, 2.15], [6.09, 9.436, 4.474], [8.813, 4.837, 6.946], [4.745, 7.338, 6.132], [0.558, 6.877, 0.071], [10.516, 6.136, 4.908], [9.647, 10.61, 8.085], [3.116, 2.908, 7.158]], "Y": [[2.403, 6.011, 7.405], [2.453, 0.416, 3.414]]}}, "structure_relaxed_by_dft": {"cubic_cell_side_angstrom": 10.695, "positions_angstrom": {"La": [[0.089, 10.056, 0.346], [10.468, 3.762, 9.629], [3.716, 1.871, 10.173], [2.055, 9.897, 7.065], [5.811, 9.237, 8.105], [7.327, 8.449, 1.555], [5.851, 4.441, 7.938], [7.657, 1.329, 10.465], [7.186, 6.2, 4.664], [9.058, 7.425, 8.572], [6.62, 4.25, 1.303], [9.8, 10.061, 4.156], [10.665, 2.959, 2.405], [7.129, 2.353, 4.695], [3.758, 3.855, 4.066], [2.926, 5.123, 0.584], [2.394, 7.601, 3.606], [0.346, 2.516, 5.77]], "N": [[5.066, 8.068, 4.572], [9.305, 6.313, 6.172], [1.889, 7.747, 0.663], [6.063, 10.694, 5.666], [4.626, 2.53, 6.368], [9.778, 7.681, 0.589], [3.556, 8.038, 7.088], [0.685, 6.153, 9.235], [7.521, 4.149, 6.14], [10.392, 7.215, 3.522]], "O": [[6.241, 7.265, 6.866], [6.863, 1.879, 2.191], [0.451, 0.388, 2.351], [8.114, 9.966, 8.325], [6.186, 4.29, 3.592], [3.424, 3.825, 8.5], [10.633, 9.366, 8.509], [2.863, 5.525, 2.839], [1.766, 2.451, 3.807], [5.953, 10.135, 2.923], [4.563, 6.062, 9.418], [4.374, 1.53, 2.997], [2.053, 1.762, 7.546], [9.35, 1.773, 4.155], [4.394, 0.3, 7.864], [2.492, 10.321, 10.419], [3.247, 9.431, 2.116], [1.27, 6.546, 5.586], [1.557, 3.079, 0.288], [4.398, 3.556, 1.048], [10.441, 4.58, 4.349], [8.299, 5.229, 8.505], [3.365, 0.299, 5.458], [8.939, 3.147, 0.599], [2.299, 3.98, 6.192], [10.08, 3.859, 7.308], [10.015, 0.309, 6.568], [4.377, 5.727, 5.91], [8.251, 6.116, 2.237], [1.267, 9.641, 4.729], [0.202, 5.565, 1.242], [4.439, 8.528, 10.491], [6.756, 7.703, 9.853], [6.172, 2.923, 9.662], [5.529, 6.503, 1.146], [7.623, 8.81, 4.175], [5.386, 0.511, 0.586], [8.517, 10.232, 1.068], [9.809, 1.082, 9.214]], "Si": [[4.674, 0.812, 6.282], [3.026, 9.009, 0.553], [5.302, 7.115, 10.37], [9.807, 6.623, 2.042], [5.581, 0.866, 2.165], [6.093, 9.443, 4.467], [8.819, 4.843, 6.947], [4.733, 7.334, 6.083], [0.559, 6.884, 0.059], [10.513, 6.137, 4.911], [9.611, 10.601, 8.082], [3.121, 2.938, 7.147]], "Y": [[2.402, 5.999, 7.391], [2.48, 0.397, 3.43]]}}, "run_times": ["a learned potential's quench at 7 K/ps in LAMMPS, 4 melts to a run, 4 runs (397 to 399 atoms): 4,407 to 4,585 s each on 4 vCPUs (AMD EPYC).", "a learned potential's quench of 6 small cells in LAMMPS (81 atoms): 234 s on 4 vCPUs (AMD EPYC).", "r²SCAN relaxation, 6 runs (78 to 81 atoms): 48 to 103 s each on 16 vCPUs (AMD EPYC).", "r²SCAN single point, 6 runs (78 to 81 atoms): 11 to 14 s each on 16 vCPUs (AMD EPYC).", "HSE06 single point, 6 runs (78 to 81 atoms): 20 to 31 s each on 16 vCPUs (AMD EPYC, Intel Xeon)."]}